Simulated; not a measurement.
{"material": "Pnnm FeSe₂(101) on Fm-3m GeTe(100)", "family": "junctions of semiconductors and insulators", "design": {"substrate": "GeTe Fm-3m", "film": "FeSe2", "fit": 1}, "method": "One abrupt interface between two stoichiometric slabs in vacuum, at 0 K, with the film strained to the substrate. Indices are on the axes of each space group's standard setting. Each crystal was relaxed beforehand in r²SCAN+rVV10 in VASP. The learned potential PET-MAD ranked its faces and endings, and with D3 chose the arrangement, and but for magnetic metals and some other magnets set the film's thinning and inner displacements and each slab's far face, which DFT holds as they are. r²SCAN+rVV10 in our DFT code (PAW, 480 eV, dipole correction) relaxed up to 6 Å on each side of the interface, and the same atoms of each slab alone, for up to three pairs of endings. The values are those of the pair with the highest work of separation less the cost of its two cuts, which is the potential's less what the bare slabs gain in DFT. Band edges are those of the unstrained bulk crystals in HSE06, plus any spin–orbit shift, lined up by the atoms' potentials in each slab's middle, and followed to the interface along any field there. The spin–orbit shifts of GeTe are HSE06's own, on that build. They're how far the whole zone's edges move, against the mean potential, when the coupling is turned on. The spin–orbit shifts of FeSe₂ are from r²SCAN in VASP.", "check_against_measurements": {"summary": "The valence offsets were compared with published measurements on 103 pairs, whatever face was measured, and the conduction offsets on 40, many of them derived from measured gaps. They were 0.91 and 0.93 eV off (root mean square). Half of the valence offsets were within 0.38 eV, but 19 missed by over 1 eV, and the worst by 3.9 eV. Sorted afterwards, those with a face that is said to be made neutral by a partly filled plane, or with a warning of a field, did no better than predicting no change, and those with a gap of over 6 eV were about 1.2 eV off. The work and the dipole are unchecked. About a fifth of the library was added after this comparison: most of its magnets, ordered alloys and semimetals, every crystal of over 24 atoms, and those with Pr, Nd or a noble gas.", "properties": {"valence offset": {"bar": "missed, with a mean error in a change of 0.92 eV, against a bar of 0.35 and 1.76 for predicting no change", "least_change_taken_as_resolved": "0.95 eV"}, "conduction offset": {"bar": "missed, with a mean error in a change of 0.70 eV, against a bar of 0.35 and 1.42 for predicting no change", "least_change_taken_as_resolved": "0.95 eV"}}}, "known_limit": "Our DFT code often warns that a k-mesh, which is shifted off Γ, lacks the crystal's symmetry. For 107 bulk crystals with that warning, the HSE06 gaps were within 0.1 eV of VASP's. Its effect on the slabs is untested.", "warnings": ["Nothing tests how far the two crystals would react in time, or whether this interface could be grown. Other faces, endings or oxygen contents can give very different values."], "caution": "Some of these results are doubtful; see the notes after them.", "substrate": {"formula": "GeTe", "space_group": "Fm-3m", "lattice_lengths_A": [5.945, 5.945, 5.945], "face": "(100)", "cells_in_the_ending": 1, "outer_planes_before_relaxing": "GeTe, GeTe at 3.0 Å", "on_the_relaxed_bare_face": "each element's outermost atom lies at a depth of 0.0 Å for Te and 0.2 Å for Ge", "hse06_gap_eV": 0.26, "r2scan_rvv10_gap_without_spin_orbit_coupling_eV": 0.12, "spin_orbit_coupling_included": true, "bare_ionisation_energy_eV": 4.32, "bare_electron_affinity_eV": 4.05}, "film": {"formula": "FeSe2", "space_group": "Pnnm", "lattice_lengths_A": [4.77, 5.745, 3.572], "face": "(101)", "cells_in_the_ending": 1, "outer_planes_before_relaxing": "Se₂, Fe₂ at 0.6 Å, Se₂ at 1.2 Å, Se₂ at 2.9 Å", "on_the_relaxed_bare_face": "each element's outermost atom lies at a depth of 0.0 Å for Se and 0.7 Å for Fe", "note": "The lattice lengths are the unstrained crystal's, and the bare levels the strained film's.", "hse06_gap_eV": 1.55, "r2scan_rvv10_gap_without_spin_orbit_coupling_eV": 0.79, "spin_orbit_coupling_included": true, "bare_ionisation_energy_eV": 5.49, "bare_electron_affinity_eV": 3.94}, "fit": "1 cell of FeSe₂(101) on 2 of GeTe(100), with [10-1] along [001], in 35.3 Å² and 80 atoms; the film is strained by +3.5% and −0.2% in the plane and −0.4% along its normal", "values": {"valence_offset_eV": -0.67, "conduction_offset_eV": 0.62, "work_of_separation_J_per_m2": 0.83, "shortest_distance_across_A": 2.64, "interface_dipole_eV": 0.51, "alignment": "straddling (type I), with the lower conduction edge in GeTe and the higher valence edge in GeTe"}, "standard_errors": {}, "definitions": {"valence_offset_eV": "The film's valence edge less the substrate's.", "conduction_offset_eV": "The film's conduction edge less the substrate's.", "work_of_separation_J_per_m2": "The energy to part the interface into two relaxed slabs, with the film still strained.", "shortest_distance_across_A": "The shortest distance between an atom of the substrate and one of the film.", "interface_dipole_eV": "How far joining raises the film's levels against the substrate's, from where a common vacuum level puts them."}, "search": ["the learned potential PET-MAD, with D3's dispersion, relaxed 32 placings, and has a work of separation of 0.82 J/m² for this one", "GeTe ends, before relaxing and in one cell of its face, in GeTe, GeTe at 3.0 Å", "FeSe₂ ends, before relaxing and in one cell of its face, in Se₂, Fe₂ at 0.6 Å, Se₂ at 1.2 Å, Se₂ at 2.9 Å"], "other_endings": [], "bonding": "shortest distance across 2.64 Å (Se–Ge, the film's atom first); contacts within 1.17 times their covalent radii and 0.7 Å of both atoms' shortest: Se–Ge 5.7 per nm² at 2.64 Å, Fe–Te 5.7 per nm² at 2.71 Å", "structure": {"cell_A": [[4.204, 4.204, 0.0], [-4.204, 4.204, 0.0], [0.0, 0.0, 57.6]], "symbols": "Ge Te Ge Te Ge Te Ge Te Ge Te Ge Te Ge Te Ge Te Ge Te Ge Te Ge Te Ge Te Ge Te Ge Te Ge Te Ge Te Se Se Fe Fe Se Se Se Se Fe Fe Se Se Se Se Fe Fe Se Se Se Se Fe Fe Se Se Se Se Fe Fe Se Se Se Se Fe Fe Se Se Se Se Fe Fe Se Se Se Se Fe Fe Se Se", "substrate_atoms": 32, "positions_from_the_learned_potential_A": [[2.1, 2.27, 6.81], [0.0, 8.29, 6.64], [-0.0, 0.09, 9.48], [-2.1, 6.2, 9.6], [2.1, 2.1, 12.62], [0.0, 0.0, 12.62], [0.0, 0.0, 15.59], [2.1, 2.1, 15.59], [2.1, 2.1, 18.56], [0.0, 0.0, 18.56], [0.0, 0.0, 21.54], [2.1, 2.1, 21.54], [-2.09, 6.14, 24.39], [0.02, 0.07, 24.44], [-4.12, 4.28, 27.51], [-1.58, 6.29, 27.87], [-2.1, 2.27, 6.81], [0.0, 4.08, 6.64], [-0.0, 4.3, 9.48], [2.1, 6.2, 9.6], [2.1, 6.31, 12.62], [0.0, 4.2, 12.62], [-0.0, 4.2, 15.59], [2.1, 6.31, 15.59], [2.1, 6.31, 18.56], [-0.0, 4.2, 18.56], [-0.0, 4.2, 21.54], [2.1, 6.31, 21.54], [2.12, 6.15, 24.4], [0.02, 4.28, 24.43], [0.17, 4.2, 27.5], [-2.02, 2.53, 27.85], [0.95, 6.19, 50.96], [-2.12, 5.06, 50.96], [0.09, 8.26, 50.25], [-0.05, 4.2, 50.25], [-0.98, 2.01, 49.9], [2.11, 3.13, 49.9], [-0.48, 4.74, 48.13], [-3.57, 3.62, 48.13], [-1.44, 6.86, 47.58], [-1.44, 2.66, 47.58], [1.79, 4.78, 46.97], [0.67, 1.69, 46.97], [-1.98, 3.22, 45.34], [-0.88, 6.32, 45.34], [-2.96, 5.35, 44.73], [1.24, 5.34, 44.74], [0.26, 3.27, 44.13], [3.36, 4.36, 44.13], [0.71, 5.91, 42.49], [-2.39, 4.81, 42.49], [-0.27, 8.04, 41.89], [-0.27, 3.83, 41.89], [-1.25, 1.76, 41.28], [1.85, 2.86, 41.28], [-0.8, 4.4, 39.64], [0.3, 7.51, 39.64], [-1.78, 6.53, 39.04], [-1.78, 2.32, 39.04], [1.44, 4.45, 38.44], [0.34, 1.34, 38.43], [-2.31, 2.89, 36.8], [-1.21, 6.0, 36.79], [-3.29, 5.02, 36.19], [0.92, 5.02, 36.19], [-0.07, 2.94, 35.59], [3.04, 4.04, 35.59], [0.37, 5.58, 33.95], [-2.73, 4.48, 33.95], [-0.6, 7.7, 33.35], [-0.62, 3.5, 33.34], [2.6, 5.63, 32.75], [1.52, 2.51, 32.75], [-1.16, 4.08, 31.1], [-0.03, 7.15, 31.1], [-2.16, 6.23, 30.49], [2.12, 6.15, 30.49], [1.07, 4.12, 29.99], [0.02, 0.97, 29.99]], "relaxed_positions_A": [[2.1, 2.27, 6.81], [0.0, 8.29, 6.64], [-0.0, 0.09, 9.48], [-2.1, 6.2, 9.6], [2.1, 2.1, 12.62], [0.0, 0.0, 12.62], [0.0, 0.0, 15.59], [2.1, 2.1, 15.59], [2.1, 2.1, 18.56], [0.0, 0.0, 18.56], [0.0, 0.0, 21.54], [2.1, 2.1, 21.54], [-2.12, 6.11, 24.38], [0.03, 0.03, 24.43], [-4.16, 4.28, 27.51], [-1.54, 6.26, 27.91], [-2.1, 2.27, 6.81], [0.0, 4.08, 6.64], [-0.0, 4.3, 9.48], [2.1, 6.2, 9.6], [2.1, 6.31, 12.62], [0.0, 4.2, 12.62], [0.0, 4.2, 15.59], [2.1, 6.31, 15.59], [2.1, 6.31, 18.56], [0.0, 4.2, 18.56], [0.0, 4.2, 21.54], [2.1, 6.31, 21.54], [2.09, 6.11, 24.39], [0.03, 4.22, 24.42], [0.18, 4.15, 27.51], [-2.04, 2.56, 27.9], [0.91, 6.14, 50.99], [-2.17, 5.01, 50.99], [0.05, 8.21, 50.28], [-0.1, 4.15, 50.29], [-1.03, 1.96, 49.93], [2.07, 3.08, 49.93], [-0.53, 4.69, 48.16], [-3.62, 3.57, 48.16], [-1.49, 6.81, 47.62], [-1.49, 2.61, 47.62], [1.74, 4.73, 47.01], [0.63, 1.64, 47.01], [-2.03, 3.17, 45.38], [-0.93, 6.28, 45.37], [-3.01, 5.3, 44.77], [1.19, 5.29, 44.77], [0.21, 3.22, 44.17], [3.32, 4.32, 44.16], [0.67, 5.86, 42.53], [-2.44, 4.76, 42.53], [-0.32, 7.99, 41.92], [-0.32, 3.78, 41.92], [-1.3, 1.71, 41.32], [1.81, 2.81, 41.32], [-0.84, 4.35, 39.68], [0.25, 7.46, 39.68], [-1.83, 6.48, 39.07], [-1.83, 2.28, 39.08], [1.4, 4.4, 38.47], [0.3, 1.3, 38.47], [-2.35, 2.84, 36.83], [-1.26, 5.95, 36.83], [-3.34, 4.97, 36.23], [0.87, 4.97, 36.23], [-0.11, 2.89, 35.62], [2.99, 3.99, 35.62], [0.34, 5.54, 33.99], [-2.77, 4.44, 33.99], [-0.64, 7.66, 33.38], [-0.65, 3.46, 33.38], [2.58, 5.59, 32.78], [1.49, 2.48, 32.78], [-1.18, 4.05, 31.14], [-0.05, 7.12, 31.14], [-2.17, 6.2, 30.54], [2.1, 6.13, 30.54], [1.05, 4.09, 30.0], [-0.01, 0.95, 30.0]], "largest_force_eV_per_A": 0.017}, "notes_on_the_results": {"warnings": ["Spin–orbit coupling may close or invert GeTe's gap, so its edges may be out by a few tenths of an eV.", "The comparison with measurements had no search of the whole zone, and took every spin–orbit shift from r²SCAN, so it doesn't test how the edges of GeTe and FeSe₂ are found here."]}, "run_times": ["structure search with the learned potential PET-MAD and D3 (80 atoms): 156 s on 16 vCPUs (AMD EPYC).", "r²SCAN+rVV10 potentials and edges of a bulk crystal in our DFT code, 2 runs (2 to 6 atoms): 3 to 6 s each on 16 vCPUs (AMD EPYC).", "HSE06 band edges of a bulk crystal in our DFT code, 2 runs (2 to 6 atoms): 5 to 12 s each on 16 vCPUs (AMD EPYC).", "r²SCAN+rVV10 relaxation of a slab in our DFT code, 3 runs (32 to 80 atoms): 90 to 636 s each on 16 vCPUs (AMD EPYC, Intel Xeon).", "r²SCAN+rVV10 single point of a slab in our DFT code, 3 runs (32 to 80 atoms): 19 to 100 s each on 16 vCPUs (AMD EPYC).", "HSE06 band edges of GeTe, at listed points and over the zone, in our DFT code (2 atoms): 10 s on 16 vCPUs (AMD EPYC).", "HSE06 band edges of GeTe over the zone, without and with spin–orbit coupling, each started from r²SCAN, in our DFT code (2 atoms): 27 s on 16 vCPUs (Intel Xeon).", "HSE06 band edges of FeSe₂, at listed points and over the zone, in our DFT code (6 atoms): 11 s on 16 vCPUs (AMD EPYC)."]}